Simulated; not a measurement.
{"material": "Fm-3m PbSe(110) on R-3 MgPSe₃(0001)", "family": "junctions of semiconductors and insulators", "design": {"substrate": "MgPSe3", "film": "PbSe", "fit": 1}, "method": "One abrupt interface between two stoichiometric slabs in vacuum, at 0 K, with the film strained to the substrate. Indices are on the axes of each space group's standard setting. Each crystal was relaxed beforehand in r²SCAN+rVV10 in VASP. The learned potential PET-MAD ranked its faces and endings, and with D3 chose the arrangement, and but for magnetic metals and some other magnets set the film's thinning and inner displacements and each slab's far face, which DFT holds as they are. r²SCAN+rVV10 in our DFT code (PAW, 480 eV, dipole correction) relaxed up to 6 Å on each side of the interface, and the same atoms of each slab alone, for up to three pairs of endings. The values are those of the pair with the highest work of separation less the cost of its two cuts, which is the potential's less what the bare slabs gain in DFT. Band edges are those of the unstrained bulk crystals in HSE06, plus any spin–orbit shift, lined up by the atoms' potentials in each slab's middle, and followed to the interface along any field there. The spin–orbit shifts of PbSe are HSE06's own, on that build. They're how far the whole zone's edges move, against the mean potential, when the coupling is turned on. The spin–orbit shifts of MgPSe₃ are from r²SCAN in VASP.", "check_against_measurements": {"summary": "The valence offsets were compared with published measurements on 103 pairs, whatever face was measured, and the conduction offsets on 40, many of them derived from measured gaps. They were 0.91 and 0.93 eV off (root mean square). Half of the valence offsets were within 0.38 eV, but 19 missed by over 1 eV, and the worst by 3.9 eV. Sorted afterwards, those with a face that is said to be made neutral by a partly filled plane, or with a warning of a field, did no better than predicting no change, and those with a gap of over 6 eV were about 1.2 eV off. The work and the dipole are unchecked. About a fifth of the library was added after this comparison: most of its magnets, ordered alloys and semimetals, every crystal of over 24 atoms, and those with Pr, Nd or a noble gas.", "properties": {"valence offset": {"bar": "missed, with a mean error in a change of 0.92 eV, against a bar of 0.35 and 1.76 for predicting no change", "least_change_taken_as_resolved": "0.95 eV"}, "conduction offset": {"bar": "missed, with a mean error in a change of 0.70 eV, against a bar of 0.35 and 1.42 for predicting no change", "least_change_taken_as_resolved": "0.95 eV"}}}, "known_limit": "Our DFT code often warns that a k-mesh, which is shifted off Γ, lacks the crystal's symmetry. For 107 bulk crystals with that warning, the HSE06 gaps were within 0.1 eV of VASP's. Its effect on the slabs is untested.", "warnings": ["Nothing tests how far the two crystals would react in time, or whether this interface could be grown. Other faces, endings or oxygen contents can give very different values."], "caution": "Some of these results are doubtful; see the notes after them.", "substrate": {"formula": "MgPSe3", "space_group": "R-3", "lattice_lengths_A": [6.392, 6.392, 20.19], "face": "(0001)", "cells_in_the_ending": 1, "outer_planes_before_relaxing": "Se₃, P at 0.6 Å, Mg₂ at 1.7 Å, P at 2.8 Å", "on_the_relaxed_bare_face": "each element's outermost atom lies at a depth of 0.0 Å for Se, 0.6 Å for P and 1.7 Å for Mg", "hse06_gap_eV": 3.0, "r2scan_rvv10_gap_without_spin_orbit_coupling_eV": 2.45, "spin_orbit_coupling_included": true, "bare_ionisation_energy_eV": 6.61, "bare_electron_affinity_eV": 3.61}, "film": {"formula": "PbSe", "space_group": "Fm-3m", "lattice_lengths_A": [6.145, 6.145, 6.145], "face": "(110)", "cells_in_the_ending": 1, "outer_planes_before_relaxing": "PbSe, PbSe at 2.2 Å", "on_the_relaxed_bare_face": "each element's outermost atom lies at a depth of 0.0 Å for Se and 0.1 Å for Pb", "note": "The lattice lengths are the unstrained crystal's, and the bare levels the strained film's.", "hse06_gap_eV": 0.15, "r2scan_rvv10_gap_without_spin_orbit_coupling_eV": 0.57, "spin_orbit_coupling_included": true, "bare_ionisation_energy_eV": 4.72, "bare_electron_affinity_eV": 4.56}, "fit": "5 cells of PbSe(110) on 4 of MgPSe₃(0001), with [001] along [1-210], in 141.5 Å² and 230 atoms; the film is strained by +4.0% and +1.9% in the plane and −2.0% along its normal", "values": {"valence_offset_eV": 2.01, "conduction_offset_eV": -0.83, "work_of_separation_J_per_m2": 0.27, "shortest_distance_across_A": 3.52, "interface_dipole_eV": 0.12, "alignment": "straddling (type I), with the lower conduction edge in PbSe and the higher valence edge in PbSe"}, "standard_errors": {}, "definitions": {"valence_offset_eV": "The film's valence edge less the substrate's.", "conduction_offset_eV": "The film's conduction edge less the substrate's.", "work_of_separation_J_per_m2": "The energy to part the interface into two relaxed slabs, with the film still strained.", "shortest_distance_across_A": "The shortest distance between an atom of the substrate and one of the film.", "interface_dipole_eV": "How far joining raises the film's levels against the substrate's, from where a common vacuum level puts them."}, "search": ["the learned potential PET-MAD, with D3's dispersion, relaxed 32 placings, and has a work of separation of 0.35 J/m² for this one", "MgPSe₃ ends, before relaxing and in one cell of its face, in Se₃, P at 0.6 Å, Mg₂ at 1.7 Å, P at 2.8 Å", "PbSe ends, before relaxing and in one cell of its face, in PbSe, PbSe at 2.2 Å"], "other_endings": [], "bonding": "shortest distance across 3.52 Å (Pb–Se, the film's atom first); contacts within 1.17 times their covalent radii and 0.7 Å of both atoms' shortest: none", "structure": {"cell_A": [[6.392, 0.0, 0.0], [0.0, 22.142, 0.0], [0.0, 0.0, 56.0]], "symbols": "Se Se Se P Mg Mg P Se Se Se Se Se Se P Mg Mg P Se Se Se Se Se Se P Mg Mg P Se Se Se Se Se Se P Mg Mg P Se Se Se Se Se Se P Mg Mg P Se Se Se Se Se Se P Mg Mg P Se Se Se Se Se Se P Mg Mg P Se Se Se Se Se Se P Mg Mg P Se Se Se Se Se Se P Mg Mg P Se Se Se Se Se Se P Mg Mg P Se Se Se Se Se Se P Mg Mg P Se Se Se Se Se Se P Mg Mg P Se Se Se Pb Se Pb Se Pb Se Pb Se Pb Se Pb Se Pb Se Pb Se Pb Se Pb Se Pb Se Pb Se Pb Se Pb Se Pb Se Pb Se Pb Se Pb Se Pb Se Pb Se Pb Se Pb Se Pb Se Pb Se Pb Se Pb Se Pb Se Pb Se Pb Se Pb Se Pb Se Pb Se Pb Se Pb Se Pb Se Pb Se Pb Se Pb Se Pb Se Pb Se Pb Se Pb Se Pb Se Pb Se Pb Se Pb Se Pb Se Pb Se Pb Se Pb Se Pb Se Pb Se Pb Se Pb Se Pb Se", "substrate_atoms": 120, "positions_from_the_learned_potential_A": [[4.24, 3.67, 7.37], [4.25, 0.02, 7.37], [1.08, 1.84, 7.37], [3.19, 1.84, 7.97], [6.39, 3.69, 9.08], [6.39, 0.0, 9.1], [3.2, 1.85, 10.19], [2.15, 0.02, 10.79], [2.13, 3.67, 10.79], [5.3, 1.86, 10.8], [1.04, 1.84, 14.08], [4.27, 3.72, 14.08], [1.09, 5.51, 14.08], [0.0, 0.0, 14.68], [3.2, 1.85, 15.77], [0.0, 3.69, 15.82], [3.2, 5.54, 16.9], [2.16, 3.7, 17.5], [5.32, 1.82, 17.5], [2.11, 0.02, 17.5], [1.11, 5.51, 20.81], [1.1, 1.86, 20.81], [4.31, 3.69, 20.82], [0.04, 3.69, 21.4], [3.24, 5.54, 22.52], [3.24, 1.85, 22.5], [0.03, 3.69, 23.61], [5.37, 1.87, 24.25], [5.4, 5.54, 24.21], [2.13, 3.68, 24.26], [1.05, 9.21, 7.37], [1.05, 5.55, 7.37], [4.28, 7.37, 7.37], [6.39, 7.38, 7.97], [3.19, 9.23, 9.08], [3.19, 5.54, 9.1], [6.39, 7.38, 10.19], [5.34, 5.55, 10.79], [5.33, 9.2, 10.79], [2.11, 7.39, 10.8], [4.23, 7.37, 14.08], [1.07, 9.26, 14.08], [4.28, 11.05, 14.08], [3.2, 5.54, 14.68], [6.39, 7.38, 15.77], [3.2, 9.23, 15.82], [6.39, 11.07, 16.9], [5.36, 9.23, 17.5], [2.12, 7.35, 17.5], [5.3, 5.56, 17.5], [4.26, 11.06, 20.82], [4.27, 7.4, 20.82], [1.13, 9.21, 20.8], [3.22, 9.22, 21.42], [0.04, 11.07, 22.46], [0.04, 7.37, 22.47], [3.25, 9.23, 23.64], [2.17, 7.4, 24.25], [2.16, 11.05, 24.24], [5.38, 9.22, 24.18], [4.24, 14.75, 7.37], [4.25, 11.09, 7.37], [1.08, 12.91, 7.37], [3.19, 12.92, 7.97], [6.39, 14.76, 9.08], [6.39, 11.07, 9.1], [3.2, 12.92, 10.19], [2.15, 11.09, 10.79], [2.13, 14.74, 10.79], [5.3, 12.93, 10.8], [1.04, 12.91, 14.08], [4.27, 14.79, 14.08], [1.09, 16.58, 14.08], [0.0, 11.07, 14.68], [3.2, 12.92, 15.77], [0.0, 14.76, 15.82], [3.2, 16.61, 16.9], [2.16, 14.77, 17.5], [5.32, 12.89, 17.5], [2.11, 11.09, 17.5], [1.07, 16.59, 20.81], [1.12, 12.95, 20.81], [4.31, 14.74, 20.83], [0.03, 14.76, 21.41], [3.23, 16.61, 22.48], [3.24, 12.92, 22.53], [0.03, 14.75, 23.61], [5.41, 12.9, 24.23], [5.36, 16.57, 24.25], [2.14, 14.79, 24.25], [1.05, 20.28, 7.37], [1.05, 16.62, 7.37], [4.28, 18.44, 7.37], [6.39, 18.45, 7.97], [3.19, 20.3, 9.08], [3.19, 16.61, 9.1], [6.39, 18.45, 10.19], [5.34, 16.62, 10.79], [5.33, 20.27, 10.79], [2.11, 18.46, 10.8], [4.23, 18.44, 14.08], [1.07, 20.33, 14.08], [4.28, 22.12, 14.08], [3.2, 16.61, 14.68], [6.39, 18.45, 15.77], [3.2, 20.3, 15.82], [6.39, 22.14, 16.9], [5.36, 20.3, 17.5], [2.12, 18.42, 17.5], [5.3, 16.63, 17.5], [4.26, 22.13, 20.8], [4.28, 18.47, 20.8], [1.11, 20.27, 20.79], [3.21, 20.29, 21.4], [0.0, 0.0, 22.46], [0.01, 18.45, 22.49], [3.22, 20.29, 23.62], [2.15, 18.46, 24.2], [2.12, 22.12, 24.17], [5.33, 20.31, 24.23], [0.9, 13.81, 48.61], [3.68, 13.81, 48.63], [3.86, 16.02, 46.74], [0.6, 16.02, 46.74], [0.57, 13.8, 44.36], [4.13, 13.81, 44.35], [3.96, 16.02, 42.3], [0.76, 16.02, 42.3], [0.76, 13.8, 40.17], [3.96, 13.8, 40.17], [3.96, 16.02, 38.04], [0.76, 16.02, 38.04], [0.76, 13.8, 35.91], [3.96, 13.8, 35.91], [3.96, 16.02, 33.78], [0.76, 16.02, 33.78], [0.9, 13.79, 31.69], [3.77, 13.81, 31.77], [3.93, 16.02, 29.37], [0.73, 16.02, 29.36], [1.05, 13.81, 27.43], [3.83, 13.81, 27.5], [0.9, 18.24, 48.61], [3.68, 18.24, 48.63], [3.86, 20.45, 46.74], [0.6, 20.45, 46.74], [0.57, 18.23, 44.36], [4.13, 18.23, 44.35], [3.96, 20.45, 42.3], [0.76, 20.45, 42.3], [0.76, 18.23, 40.17], [3.96, 18.23, 40.17], [3.96, 20.45, 38.04], [0.76, 20.45, 38.04], [0.76, 18.23, 35.91], [3.96, 18.23, 35.91], [3.96, 20.45, 33.78], [0.76, 20.45, 33.78], [0.63, 18.23, 31.67], [4.15, 18.24, 31.76], [3.95, 20.45, 29.36], [0.75, 20.44, 29.33], [0.42, 18.21, 27.41], [4.03, 18.23, 27.5], [0.9, 0.52, 48.61], [3.68, 0.52, 48.63], [3.86, 2.74, 46.74], [0.6, 2.74, 46.74], [0.57, 0.52, 44.36], [4.13, 0.52, 44.35], [3.96, 2.73, 42.3], [0.76, 2.73, 42.3], [0.76, 0.52, 40.17], [3.96, 0.52, 40.17], [3.96, 2.73, 38.04], [0.76, 2.73, 38.04], [0.76, 0.52, 35.91], [3.96, 0.52, 35.91], [3.96, 2.73, 33.78], [0.76, 2.73, 33.78], [0.92, 0.52, 31.68], [3.77, 0.52, 31.76], [4.01, 2.73, 29.37], [0.79, 2.74, 29.35], [1.07, 0.51, 27.4], [3.87, 0.52, 27.49], [0.9, 4.95, 48.61], [3.68, 4.95, 48.63], [3.86, 7.16, 46.74], [0.6, 7.17, 46.74], [0.57, 4.95, 44.36], [4.13, 4.95, 44.35], [3.96, 7.16, 42.3], [0.76, 7.16, 42.3], [0.76, 4.95, 40.17], [3.96, 4.95, 40.17], [3.96, 7.16, 38.04], [0.76, 7.16, 38.04], [0.76, 4.95, 35.91], [3.96, 4.95, 35.91], [3.96, 7.16, 33.78], [0.76, 7.16, 33.78], [0.93, 4.95, 31.67], [3.78, 4.95, 31.77], [3.99, 7.16, 29.38], [0.75, 7.18, 29.34], [1.09, 4.94, 27.42], [3.87, 4.95, 27.5], [0.9, 9.38, 48.61], [3.68, 9.38, 48.63], [3.86, 11.59, 46.74], [0.6, 11.59, 46.74], [0.57, 9.37, 44.36], [4.13, 9.38, 44.35], [3.96, 11.59, 42.3], [0.76, 11.59, 42.3], [0.76, 9.38, 40.17], [3.96, 9.38, 40.17], [3.96, 11.59, 38.04], [0.76, 11.59, 38.04], [0.76, 9.38, 35.91], [3.96, 9.38, 35.91], [3.96, 11.59, 33.78], [0.76, 11.59, 33.78], [0.63, 9.37, 31.66], [4.15, 9.38, 31.77], [3.98, 11.6, 29.38], [0.74, 11.58, 29.35], [1.07, 9.38, 27.4], [3.85, 9.39, 27.53]], "relaxed_positions_A": [[4.24, 3.67, 7.37], [4.25, 0.02, 7.37], [1.08, 1.84, 7.37], [3.19, 1.84, 7.97], [6.39, 3.69, 9.08], [6.39, 0.0, 9.1], [3.2, 1.85, 10.19], [2.15, 0.02, 10.79], [2.13, 3.67, 10.79], [5.3, 1.86, 10.8], [1.04, 1.84, 14.08], [4.27, 3.72, 14.08], [1.09, 5.51, 14.08], [0.0, 0.0, 14.68], [3.2, 1.85, 15.77], [0.0, 3.69, 15.82], [3.2, 5.54, 16.9], [2.16, 3.7, 17.5], [5.32, 1.82, 17.5], [2.11, 0.02, 17.5], [1.1, 5.51, 20.8], [1.1, 1.87, 20.8], [4.32, 3.69, 20.81], [0.04, 3.69, 21.4], [3.24, 5.54, 22.54], [3.24, 1.85, 22.53], [0.03, 3.69, 23.61], [5.37, 1.88, 24.27], [5.4, 5.53, 24.22], [2.14, 3.68, 24.26], [1.05, 9.21, 7.37], [1.05, 5.55, 7.37], [4.28, 7.37, 7.37], [6.39, 7.38, 7.97], [3.19, 9.23, 9.08], [3.19, 5.54, 9.1], [6.39, 7.38, 10.19], [5.34, 5.55, 10.79], [5.33, 9.2, 10.79], [2.11, 7.39, 10.8], [4.23, 7.37, 14.08], [1.07, 9.26, 14.08], [4.28, 11.05, 14.08], [3.2, 5.54, 14.68], [6.39, 7.38, 15.77], [3.2, 9.23, 15.82], [6.39, 11.07, 16.9], [5.36, 9.23, 17.5], [2.12, 7.35, 17.5], [5.3, 5.56, 17.5], [4.27, 11.06, 20.81], [4.28, 7.4, 20.82], [1.13, 9.21, 20.8], [3.23, 9.23, 21.43], [0.05, 11.07, 22.48], [0.05, 7.38, 22.5], [3.25, 9.23, 23.66], [2.19, 7.4, 24.26], [2.18, 11.06, 24.25], [5.38, 9.23, 24.2], [4.24, 14.75, 7.37], [4.25, 11.09, 7.37], [1.08, 12.91, 7.37], [3.19, 12.92, 7.97], [6.39, 14.76, 9.08], [6.39, 11.07, 9.1], [3.2, 12.92, 10.19], [2.15, 11.09, 10.79], [2.13, 14.74, 10.79], [5.3, 12.93, 10.8], [1.04, 12.91, 14.08], [4.27, 14.79, 14.08], [1.09, 16.58, 14.08], [0.0, 11.07, 14.68], [3.2, 12.92, 15.77], [0.0, 14.76, 15.82], [3.2, 16.61, 16.9], [2.16, 14.77, 17.5], [5.32, 12.89, 17.5], [2.11, 11.09, 17.5], [1.07, 16.6, 20.81], [1.12, 12.95, 20.79], [4.31, 14.75, 20.81], [0.04, 14.76, 21.4], [3.23, 16.61, 22.51], [3.24, 12.92, 22.55], [0.03, 14.76, 23.61], [5.41, 12.91, 24.22], [5.36, 16.56, 24.28], [2.14, 14.78, 24.25], [1.05, 20.28, 7.37], [1.05, 16.62, 7.37], [4.28, 18.44, 7.37], [6.39, 18.45, 7.97], [3.19, 20.3, 9.08], [3.19, 16.61, 9.1], [6.39, 18.45, 10.19], [5.34, 16.62, 10.79], [5.33, 20.27, 10.79], [2.11, 18.46, 10.8], [4.23, 18.44, 14.08], [1.07, 20.33, 14.08], [4.28, 22.12, 14.08], [3.2, 16.61, 14.68], [6.39, 18.45, 15.77], [3.2, 20.3, 15.82], [6.39, 22.14, 16.9], [5.36, 20.3, 17.5], [2.12, 18.42, 17.5], [5.3, 16.63, 17.5], [4.26, 22.13, 20.79], [4.29, 18.47, 20.8], [1.11, 20.27, 20.79], [3.22, 20.29, 21.4], [0.0, 0.0, 22.48], [0.01, 18.45, 22.53], [3.22, 20.29, 23.62], [2.16, 18.46, 24.21], [2.13, 22.11, 24.18], [5.32, 20.32, 24.23], [0.86, 13.81, 48.59], [3.65, 13.81, 48.62], [3.83, 16.02, 46.73], [0.57, 16.02, 46.73], [0.54, 13.8, 44.35], [4.1, 13.81, 44.34], [3.93, 16.02, 42.29], [0.73, 16.02, 42.29], [0.73, 13.8, 40.16], [3.93, 13.8, 40.16], [3.93, 16.02, 38.03], [0.73, 16.02, 38.03], [0.73, 13.8, 35.9], [3.93, 13.8, 35.9], [3.93, 16.02, 33.77], [0.73, 16.02, 33.77], [0.89, 13.79, 31.72], [3.78, 13.8, 31.72], [3.93, 16.03, 29.37], [0.73, 16.02, 29.38], [1.02, 13.81, 27.49], [3.81, 13.81, 27.47], [0.86, 18.24, 48.59], [3.65, 18.24, 48.62], [3.83, 20.45, 46.73], [0.57, 20.45, 46.73], [0.54, 18.23, 44.35], [4.1, 18.23, 44.34], [3.93, 20.45, 42.29], [0.73, 20.45, 42.29], [0.73, 18.23, 40.16], [3.93, 18.23, 40.16], [3.93, 20.45, 38.03], [0.73, 20.45, 38.03], [0.73, 18.23, 35.9], [3.93, 18.23, 35.9], [3.93, 20.45, 33.77], [0.73, 20.45, 33.77], [0.6, 18.23, 31.73], [4.07, 18.24, 31.72], [3.95, 20.44, 29.36], [0.75, 20.43, 29.35], [0.46, 18.22, 27.47], [4.05, 18.23, 27.45], [0.86, 0.52, 48.59], [3.65, 0.52, 48.62], [3.83, 2.74, 46.73], [0.57, 2.74, 46.73], [0.54, 0.52, 44.35], [4.1, 0.52, 44.34], [3.93, 2.73, 42.29], [0.73, 2.73, 42.29], [0.73, 0.52, 40.16], [3.93, 0.52, 40.16], [3.93, 2.73, 38.03], [0.73, 2.73, 38.03], [0.73, 0.52, 35.9], [3.93, 0.52, 35.9], [3.93, 2.73, 33.77], [0.73, 2.73, 33.77], [0.91, 0.53, 31.72], [3.78, 0.52, 31.72], [4.05, 2.72, 29.38], [0.77, 2.73, 29.37], [1.05, 0.52, 27.48], [3.85, 0.53, 27.47], [0.86, 4.95, 48.59], [3.65, 4.95, 48.62], [3.83, 7.16, 46.73], [0.57, 7.17, 46.73], [0.54, 4.95, 44.35], [4.1, 4.95, 44.34], [3.93, 7.16, 42.29], [0.73, 7.16, 42.29], [0.73, 4.95, 40.16], [3.93, 4.95, 40.16], [3.93, 7.16, 38.03], [0.73, 7.16, 38.03], [0.73, 4.95, 35.9], [3.93, 4.95, 35.9], [3.93, 7.16, 33.77], [0.73, 7.16, 33.77], [0.92, 4.95, 31.71], [3.78, 4.95, 31.72], [4.01, 7.16, 29.38], [0.74, 7.17, 29.37], [1.07, 4.95, 27.49], [3.84, 4.94, 27.48], [0.86, 9.38, 48.59], [3.65, 9.38, 48.62], [3.83, 11.59, 46.73], [0.57, 11.59, 46.73], [0.54, 9.38, 44.35], [4.1, 9.38, 44.34], [3.93, 11.59, 42.29], [0.73, 11.59, 42.29], [0.73, 9.38, 40.16], [3.93, 9.38, 40.16], [3.93, 11.59, 38.03], [0.73, 11.59, 38.03], [0.73, 9.38, 35.9], [3.93, 9.38, 35.9], [3.93, 11.59, 33.77], [0.73, 11.59, 33.77], [0.61, 9.37, 31.73], [4.08, 9.38, 31.73], [4.0, 11.61, 29.38], [0.73, 11.59, 29.37], [1.04, 9.38, 27.48], [3.81, 9.38, 27.5]], "largest_force_eV_per_A": 0.015}, "notes_on_the_results": {"warnings": ["Spin–orbit coupling may close or invert PbSe's gap, so its edges may be out by a few tenths of an eV.", "The comparison with measurements had no search of the whole zone, and took every spin–orbit shift from r²SCAN, so it doesn't test how the edges of PbSe are found here."]}, "run_times": ["structure search with the learned potential PET-MAD and D3 (230 atoms): 251 s on 16 vCPUs (AMD EPYC).", "r²SCAN+rVV10 potentials and edges of a bulk crystal in our DFT code, 2 runs (2 to 10 atoms): 4 to 7 s each on 16 vCPUs (AMD EPYC).", "HSE06 band edges of a bulk crystal in our DFT code, 2 runs (2 to 10 atoms): 6 to 19 s each on 16 vCPUs (AMD EPYC, Intel Xeon).", "r²SCAN+rVV10 relaxation of a slab in our DFT code (230 atoms): 3,559 s on 60 vCPUs (Intel Xeon).", "r²SCAN+rVV10 single point of a slab in our DFT code (230 atoms): 1,022 s on 60 vCPUs (Intel Xeon).", "r²SCAN+rVV10 relaxation of a slab in our DFT code, 2 runs (110 to 120 atoms): 183 to 866 s each on 16 vCPUs (Intel Xeon).", "r²SCAN+rVV10 single point of a slab in our DFT code, 2 runs (110 to 120 atoms): 160 to 236 s each on 16 vCPUs (Intel Xeon).", "HSE06 band edges of MgPSe₃, at listed points and over the zone, in our DFT code (10 atoms): 19 s on 16 vCPUs (AMD EPYC).", "HSE06 band edges of PbSe, at listed points and over the zone, in our DFT code (2 atoms): 9 s on 16 vCPUs (Intel Xeon).", "HSE06 band edges of PbSe over the zone, without and with spin–orbit coupling, each started from r²SCAN, in our DFT code (2 atoms): 41 s on 16 vCPUs (Intel Xeon)."]}